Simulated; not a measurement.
{"property": "nucleation of a metal on a surface: a small cluster, flat against heaped", "metal": "Mg", "atoms": 6, "substrate": "Ti(0001)", "series": ["Mg clusters on Ti(0001), by the number of atoms", "Clusters of 6 atoms on Ti(0001), by the metal", "Clusters of 6 Mg atoms, by the substrate"], "slab": "The slab was cut from the bulk crystal, and its lowest 32 atoms are held. Its cell has 64 atoms.", "method": "Plane-wave PAW DFT, with a dipole correction, a 3×3 k-mesh and 0.15 eV of Gaussian smearing, from which the energies are extrapolated to none. PBEsol (cutoff 420 eV) chose the structures. r²SCAN+rVV10 (450 eV) and RPBE (420 eV) relaxed those again wherever they give a value, with no wider search. Each of these has its own lattice constant, with r²SCAN+rVV10's c/a. In the DFT code each final energy had a search for lower electronic states with collinear spins, which doesn't try every magnetic order. There is no spin–orbit, zero-point or thermal term, and no vibrations were calculated. The free atom is in each method's lowest state, which needn't be the real atom's.", "search": "The learned potentials PET-MAD-S v1.6.0 and PET-OMat-S v1.0.0 (with D3) relaxed 216 random, grown and altered starts, and any that split or came within 4.3 Å of its periodic image was dropped. PBEsol at 420 eV on a 2×2 k-mesh shifted off Γ began to relax 12 of their low structures, and went on with 5, of which 2 had the full settings. A potential also chose some of the relaxations' steps, but every structure here ends on DFT's own forces (at most 0.06 eV/Å, or 0.08 in the other relaxed methods). The lone adatom was relaxed from a structure that another search had found.", "definitions": "A cluster is heaped if an atom sits on top of others, or stands over 1.2 Å above one and clearly further from the slab, so an upright one counts. Any other is called flat, and can be tilted, puckered or even three-dimensional. Either may be a saddle. One under which a bond of the slab has parted counts apart, as reacted. Reactions, alloying and defects weren't searched for. But for their difference, the energies are of the lower of flat and heaped, and a positive binding is a gain.", "known_errors": "This method missed our own marks against measurements. In r²SCAN+rVV10, dimers' binding on metals had a median error of 47% (0.09 eV; always guessing the measured median gives 34%), too strong in 6 of 14, with the right sign in 10 of 11 changes over 0.1 eV. Lone atoms' binding, nearly all on metals, had a median error of 26% (0.53 eV; always guessing the measured median gives 15%), too strong in 21 of 26, with the right sign in 48 of 62 changes over 0.1 eV. Whether the flat cluster of six is the lower gave the observed wetting in 50 of 59 pairs, and wrongly said 'wets' in 9 and 'does not wet' in 0, while guessing that metals alone are wetted gets 50. No nitride, silica or passivated face was among these. A search of twice the effort from another seed, on 25 random pairs of this sort, ended over 0.1 eV lower for 8 of 129 structures and as much higher for 1 (by at most 1.2 eV, or 11% of that one's binding against free atoms). It found 6 forms that the first hadn't, and missed 3. With a denser mesh (and a metal one layer thicker) or a wider sheet, the binding per atom of 12 clusters of four against free atoms moved by at most 0.09 eV (2%). Heaped less flat moved by at most 0.11 eV (10% of its mean size), but for one case whose new search missed the lowest heap, by 2.0 eV.", "doubts": ["Some of these results are doubtful; see the notes after them."], "energies_eV": {"binding per atom, against lone adatoms": {"PBEsol": -0.03, "r²SCAN+rVV10": -0.07, "RPBE": 0.0}, "binding of the last atom, against a lone adatom": {"PBEsol": -0.05, "r²SCAN+rVV10": -0.06, "RPBE": 0.07}, "energy per atom over the bulk metal": {"PBEsol": -0.43, "r²SCAN+rVV10": -0.25, "RPBE": -0.3}, "binding per atom, against free atoms": {"PBEsol": 2.14, "r²SCAN+rVV10": 2.07, "RPBE": 1.63}, "binding against two clusters, of 4 and 2 atoms": {"PBEsol": -0.11, "RPBE": 0.07}, "binding against two clusters, of 3 and 3 atoms": {"PBEsol": -0.17, "r²SCAN+rVV10": -0.03, "RPBE": 0.04}}, "agreement_on_the_sign": {"binding per atom, against lone adatoms": "too close to tell, as a value is within 0.04 eV of zero"}, "forms_not_found": {"heaped": "Of the heaped structures that PBEsol followed, 2 became flat."}, "structures_in_PBEsol": {"surface_cell_ang": [[11.6, 0.0], [5.8, 10.05]], "flat": {"shape": "planar", "raised_atoms": 0, "distances_between_neighbours_ang": [3.21, 3.22, 3.22, 3.25, 3.29, 3.31, 3.35, 3.39, 3.56], "each_atom's_nearest_in_the_slab_ang": ["Ti 2.86, Ti 2.89, Ti 3.06", "Ti 2.86, Ti 2.92, Ti 3.03", "Ti 2.93, Ti 3.00, Ti 3.01", "Ti 2.76, Ti 2.94, Ti 3.03", "Ti 2.80, Ti 2.96, Ti 3.02", "Ti 2.72, Ti 2.99, Ti 3.08"], "heights_over_the_clean_slab's_highest_atom_but_H_ang": [2.43, 2.43, 2.57, 2.31, 2.32, 2.26], "largest_move_of_a_slab_atom_but_H_ang": 0.23, "atoms'_Hirshfeld_moments_muB": [0.0, 0.0, 0.0, 0.0, 0.0, 0.0], "moment_of_the_cell_muB": 10.5, "work_function_eV": 3.33, "binding_within_the_cluster_lifted_off_and_frozen_eV": 2.04, "binding_of_that_frozen_cluster_to_the_slab_eV": 10.82, "distance_to_its_periodic_image_ang": 4.9, "atoms_from_its_middle_ang": ["Mg 1.31 2.70 0.04", "Mg 0.82 -2.81 0.04", "Mg -0.57 0.08 0.19", "Mg -1.95 3.12 -0.08", "Mg 2.81 -0.16 -0.07", "Mg -2.43 -2.94 -0.12"], "nearest_slab_atoms_ang": ["Ti -3.47 -3.33 -2.61", "Ti -2.00 4.24 -2.60", "Ti 3.87 -0.83 -2.57", "Ti 2.35 1.68 -2.42", "Ti -0.56 -3.30 -2.42", "Ti 0.92 4.22 -2.38", "Ti 2.37 -3.31 -2.38", "Ti -0.50 1.74 -2.23", "Ti 0.93 -0.83 -2.25", "Ti -1.95 -0.84 -2.32", "Ti -3.38 1.72 -2.35"]}}, "lone_adatom": {"binding_against_the_free_atom_eV": {"PBEsol": 2.17, "r²SCAN+rVV10": 2.14, "RPBE": 1.64}, "in_PBEsol": {"each_atom's_nearest_in_the_slab_ang": ["Ti 2.55"], "heights_over_the_clean_slab's_highest_atom_but_H_ang": [2.2], "largest_move_of_a_slab_atom_but_H_ang": 0.35, "atoms'_Hirshfeld_moments_muB": [0.0], "moment_of_the_cell_muB": 15.0, "work_function_eV": 3.97}}, "free_atom's_unpaired_electrons": {"PBEsol": 0.0, "r²SCAN+rVV10": 0.0, "RPBE": 0.0}, "bulk_metal_cohesive_energy_eV": {"PBEsol": 1.72, "r²SCAN+rVV10": 1.82, "RPBE": 1.33}, "clean_slab_in_PBEsol": {"work_function_eV": 4.47}, "other_runs": "Those of the lone adatom, the clean slab and the other references are in this pair's record of two atoms, and each smaller cluster's in its own.", "notes_on_the_results": {"doubts": ["With 4, 5 and 6 Mg a learned potential gave a lower structure that came too near its periodic image, such as an endless chain, so a larger cell may hold a lower and longer shape.", "The program questioned the state or energy of the lone adatom in PBEsol (unconfirmed_state), the flat cluster of 5 in PBEsol (unconfirmed_state), the flat cluster in PBEsol (unconfirmed_state) and the clean slab in PBEsol (unconfirmed_state).", "The clean slab is magnetic in PBEsol, r²SCAN+rVV10 and RPBE, which may be an artefact, and the energies there include whatever of that magnetism the metal quenches."]}, "run_times": ["search for a cluster's structures on the learned potential PET-MAD-S v1.6.0 (70 atoms): 412 s on 8 vCPUs (Intel Xeon).", "search for a cluster's structures on the learned potential PET-OMat-S v1.0.0 (70 atoms): 253 s on 8 vCPUs (Intel Xeon).", "PBEsol points of a first look at a cluster (first steps chosen on PET-MAD-S v1.6.0, corrected to them), in the DFT code, 6 runs (70 atoms): 19 to 26 s each on one H100.", "PBEsol points of a first look at a cluster (first steps chosen on PET-OMat-S v1.0.0, corrected to them), in the DFT code, 6 runs (70 atoms): 18 to 33 s each on one H100.", "PBEsol points that relax a cluster (first steps chosen on PET-OMat-S v1.0.0, corrected to them), in the DFT code, 3 runs (70 atoms): 19 to 61 s each on one H100.", "PBEsol points that relax a cluster (first steps chosen on PET-MAD-S v1.6.0, corrected to them), in the DFT code (70 atoms): 19 s on one H100.", "PBEsol points that relax a cluster, with the search for lower states (first steps chosen on PET-OMat-S v1.0.0, corrected to them), in the DFT code, 2 runs (70 atoms): 60 to 97 s each on one H100.", "r²SCAN+rVV10 points that relax a cluster, with the search for lower states (first steps chosen on PET-OMat-S v1.0.0, corrected to them), in the DFT code (70 atoms): 48 s on one H100.", "RPBE points that relax a cluster, with the search for lower states (first steps chosen on PET-OMat-S v1.0.0, corrected to them), in the DFT code (70 atoms): 52 s on one H100.", "PBEsol single points of a cluster lifted off its slab, with the search for lower states, in the DFT code (6 atoms): 8 s on one H100."]}